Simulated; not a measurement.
{"material": "Cmce Ga(001) on P6₃/m Sr₃GaN₃(0001)", "family": "metals on semiconductors and insulators", "design": {"substrate": "Sr3GaN3", "film": "Ga", "fit": 1}, "method": "One abrupt interface between two stoichiometric slabs in vacuum, at 0 K, with the film strained to the substrate. Indices are on the axes of each space group's standard setting. Each crystal was relaxed beforehand in r²SCAN+rVV10 in VASP. The learned potential PET-MAD ranked its faces and endings, and with D3 chose the arrangement, and but for magnetic metals and some other magnets set the film's thinning and inner displacements and each slab's far face, which DFT holds as they are. r²SCAN+rVV10 in our DFT code (PAW, 480 eV, dipole correction) relaxed up to 6 Å on each side of the interface, and the same atoms of each slab alone, for up to three pairs of endings. The values are those of the pair with the highest work of separation less the cost of its two cuts, which is the potential's less what the bare slabs gain in DFT. Band edges are those of the unstrained bulk crystals in HSE06, plus any spin–orbit shift from r²SCAN in VASP, lined up by the atoms' potentials in each slab's middle, and followed to the interface along any field there.", "check_against_measurements": {"summary": "The barriers were compared with published measurements on 249 pairs, whatever face was measured and with a pair's two barriers related by its measured gap, and were 0.45 eV off for electrons and 0.53 for holes (root mean square), with the largest misses on wide gaps. Their differences between two substrates under one metal beat predicting none, though for electrons only narrowly without the gaps of over 5 eV, but those between two metals on one substrate didn't: they were 0.44 eV off against 0.38, though 70% of those measured at 0.2 eV or more had the right sign. The works were compared with those of 62 pairs, mostly from liquid drops on ceramics or glass and then raised by 28% (the median by which the solid metals' calculated surface energies exceed their liquids' measured surface tensions), and were 0.76 J/m² too high on average, most of all on nitrides, SiC and diamond, and their differences were worse than predicting none (1.04 against 0.54 J/m²). The dipole is unchecked. Where two metals' barriers were calculated to differ by 0.65 eV or more, the measured difference was typically a third of that, so a ranking of metals is the calculation's, and may not hold in real contacts. The 25 electron barriers that were calculated at 0.6 eV or less, with 1.5 eV or more for holes, were 0.5 eV too low on average. About a fifth of the library was added after this comparison: most of its magnets, ordered alloys and semimetals, every crystal of over 24 atoms, and those with Pr, Nd or a noble gas. Eleven electron barriers with those metals, seven of them Cr's, were then 0.77 eV off, or 0.43 without Cr on BN, which was 2.2 eV too low. Three more were stopped unfinished.", "properties": {"electron barrier": {"bar": "missed, with an error in a change of substrate of 0.63 eV, against a bar of 0.40 and 1.31 for predicting no change", "least_change_taken_as_resolved": "0.65 eV"}, "hole barrier": {"bar": "missed, with an error in a change of substrate of 0.80 eV, against a bar of 0.40 and 1.71 for predicting no change", "least_change_taken_as_resolved": "0.8 eV"}}, "failed": {"a barrier's change between two metals on one substrate": "an error of 0.44 eV, against a bar of 0.40 and 0.38 for predicting no change", "work of separation": "an error in a change of 1.04 J/m², against a bar of 0.45 and 0.54 for predicting no change"}}, "known_limit": "Against measurements of liquid metals on crystals with a gap, this method's works of separation did worse than predicting no change. They are those of ideal, clean faces, and can be many times the measured ones, above all on diamond, SiC and nitrides.", "warnings": ["Nothing tests how far the two crystals would react in time, or whether this interface could be grown. Other faces, endings or oxygen contents can give very different values."], "caution": "Some of these results are doubtful; see the notes after them.", "substrate": {"formula": "Sr3GaN3", "space_group": "P6_3/m", "lattice_lengths_A": [7.549, 7.549, 5.401], "face": "(0001)", "cells_in_the_ending": 1, "outer_planes_before_relaxing": "Sr₃GaN₃, Sr₃GaN₃ at 2.7 Å", "on_the_relaxed_bare_face": "each element's outermost atom lies at a depth of 0.0 Å for Ga, 0.1 Å for Sr and 0.2 Å for N", "hse06_gap_eV": 1.42, "r2scan_rvv10_gap_without_spin_orbit_coupling_eV": 0.83, "spin_orbit_coupling_included": true, "bare_ionisation_energy_eV": 4.11, "bare_electron_affinity_eV": 2.69}, "film": {"formula": "Ga", "space_group": "Cmce", "lattice_lengths_A": [4.465, 7.564, 4.483], "face": "(001)", "cells_in_the_ending": 1, "outer_planes_before_relaxing": "Ga, Ga at 0.8 Å, Ga at 2.2 Å, Ga at 3.0 Å", "note": "The lattice lengths are the unstrained crystal's, and the bare levels the strained film's.", "bare_work_function_eV": 4.24}, "fit": "3 cells of Ga(001) on 1 of Sr₃GaN₃(0001), with [010] along [11-20], in 49.3 Å² and 99 atoms; the film is strained by −0.2% and −2.4% in the plane and +1.9% along its normal", "values": {"electron_barrier_eV": -0.48, "hole_barrier_eV": 1.9, "work_of_separation_J_per_m2": 1.64, "shortest_distance_across_A": 2.05, "interface_dipole_eV": 2.03}, "standard_errors": {"electron_barrier_eV": 0.48, "hole_barrier_eV": 0.48, "interface_dipole_eV": 0.48}, "definitions": {"electron_barrier_eV": "The substrate's conduction edge less the Fermi level.", "hole_barrier_eV": "The Fermi level less the substrate's valence edge.", "work_of_separation_J_per_m2": "The energy to part the interface into two relaxed slabs, with the film still strained.", "shortest_distance_across_A": "The shortest distance between an atom of the substrate and one of the film.", "interface_dipole_eV": "How far joining raises the film's levels against the substrate's, from where a common vacuum level puts them.", "standard_errors": "Rough allowances for tied endings, a field in a slab, charge in r²SCAN's bands or a semimetal's gap on the k-mesh. They aren't statistical, and leave out the method's own error."}, "search": ["the learned potential PET-MAD, with D3's dispersion, relaxed 32 placings, and has a work of separation of 1.76 J/m² for this one", "Sr₃GaN₃ ends, before relaxing and in one cell of its face, in Sr₃GaN₃, Sr₃GaN₃ at 2.7 Å", "Ga ends, before relaxing and in one cell of its face, in Ga, Ga at 0.8 Å, Ga at 2.2 Å, Ga at 3.0 Å"], "other_endings": [], "bonding": "shortest distance across 2.05 Å (Ga–N, the film's atom first); contacts within 1.17 times their covalent radii and 0.7 Å of both atoms' shortest: Ga–N 6.1 per nm² at 2.05–2.06 Å, Ga–Ga 2.0 per nm² at 2.82 Å, Ga–Sr 12.2 per nm² at 3.40–3.62 Å", "structure": {"cell_A": [[7.549, 0.0, 0.0], [-3.774, 6.537, 0.0], [0.0, 0.0, 50.4]], "symbols": "Sr Sr Sr Ga N N N Sr Sr Sr Ga N N N Sr Sr Sr Ga N N N Sr Sr Sr Ga N N N Sr Sr Sr Ga N N N Sr Sr Sr Ga N N N Sr Sr Sr Ga N N N Sr Sr Sr Ga N N N Sr Sr Sr Ga N N N Ga Ga Ga Ga Ga Ga Ga Ga Ga Ga Ga Ga Ga Ga Ga Ga Ga Ga Ga Ga Ga Ga Ga Ga Ga Ga Ga Ga Ga Ga Ga Ga Ga Ga Ga Ga", "substrate_atoms": 63, "positions_from_the_learned_potential_A": [[-2.22, 4.7, 7.5], [1.41, 6.11, 7.5], [0.81, 2.26, 7.5], [3.77, 2.18, 7.35], [2.89, 3.89, 7.52], [5.69, 2.08, 7.52], [2.72, 0.56, 7.51], [5.91, 1.87, 10.15], [2.44, 0.48, 10.15], [2.97, 4.19, 10.15], [-0.0, 4.36, 10.12], [0.78, 2.62, 10.13], [-1.9, 4.55, 10.13], [1.12, 5.91, 10.13], [-2.15, 4.68, 12.84], [1.35, 6.06, 12.84], [0.8, 2.34, 12.84], [3.77, 2.18, 12.84], [2.97, 3.91, 12.84], [5.68, 2.01, 12.84], [2.68, 0.62, 12.84], [5.92, 1.86, 15.54], [2.42, 0.48, 15.54], [2.98, 4.2, 15.54], [-0.0, 4.36, 15.54], [0.8, 2.62, 15.54], [-1.9, 4.53, 15.54], [1.1, 5.92, 15.54], [-2.15, 4.68, 18.24], [1.35, 6.06, 18.24], [0.8, 2.34, 18.24], [3.77, 2.18, 18.24], [2.97, 3.91, 18.24], [5.68, 2.01, 18.24], [2.68, 0.62, 18.24], [5.92, 1.86, 20.94], [2.42, 0.48, 20.94], [2.98, 4.2, 20.94], [-0.0, 4.36, 20.94], [0.8, 2.62, 20.94], [-1.9, 4.53, 20.94], [1.1, 5.92, 20.94], [-2.15, 4.68, 23.64], [1.35, 6.06, 23.64], [0.8, 2.34, 23.64], [3.77, 2.18, 23.64], [2.97, 3.91, 23.64], [5.68, 2.01, 23.64], [2.68, 0.62, 23.64], [5.93, 1.86, 26.29], [2.43, 0.48, 26.29], [2.98, 4.2, 26.3], [0.0, 4.36, 26.38], [0.8, 2.62, 26.4], [-1.9, 4.54, 26.39], [1.11, 5.92, 26.39], [-2.2, 4.72, 28.98], [1.39, 6.08, 28.96], [0.77, 2.28, 28.98], [3.79, 2.19, 29.29], [2.91, 3.9, 29.08], [5.72, 2.08, 28.99], [2.75, 0.57, 29.07], [1.27, 4.41, 43.05], [3.74, 4.41, 42.86], [-0.37, 4.41, 40.96], [4.81, 4.41, 40.34], [1.12, 4.41, 38.7], [3.48, 4.4, 37.98], [-0.3, 4.4, 36.44], [4.9, 4.45, 35.73], [1.04, 4.37, 34.08], [3.42, 4.45, 33.49], [2.39, 0.25, 31.03], [3.71, 6.54, 31.64], [5.05, 2.23, 43.05], [-0.03, 2.23, 42.86], [3.41, 2.23, 40.96], [1.04, 2.23, 40.34], [4.9, 2.23, 38.7], [-0.29, 2.22, 37.98], [3.48, 2.22, 36.44], [1.13, 2.23, 35.72], [4.93, 2.23, 34.28], [-0.35, 2.23, 33.35], [2.46, 4.17, 31.03], [-0.06, 4.37, 31.61], [1.27, 0.05, 43.05], [3.74, 0.05, 42.86], [7.18, 0.05, 40.96], [4.81, 0.05, 40.34], [1.12, 0.05, 38.7], [3.48, 0.04, 37.98], [7.25, 0.04, 36.44], [4.9, 0.02, 35.73], [1.03, 0.1, 34.09], [-0.37, 6.51, 33.47], [5.95, 2.09, 31.0], [3.73, 2.2, 32.08]], "relaxed_positions_A": [[-2.22, 4.7, 7.5], [1.41, 6.11, 7.5], [0.81, 2.26, 7.5], [3.77, 2.18, 7.35], [2.89, 3.89, 7.52], [5.69, 2.08, 7.52], [2.72, 0.56, 7.51], [5.91, 1.87, 10.15], [2.44, 0.48, 10.15], [2.97, 4.19, 10.15], [-0.0, 4.36, 10.12], [0.78, 2.62, 10.13], [-1.9, 4.55, 10.13], [1.12, 5.91, 10.13], [-2.15, 4.68, 12.84], [1.35, 6.06, 12.84], [0.8, 2.34, 12.84], [3.77, 2.18, 12.84], [2.97, 3.91, 12.84], [5.68, 2.01, 12.84], [2.68, 0.62, 12.84], [5.92, 1.86, 15.54], [2.42, 0.48, 15.54], [2.98, 4.2, 15.54], [0.0, 4.36, 15.54], [0.8, 2.62, 15.54], [-1.9, 4.53, 15.54], [1.1, 5.92, 15.54], [-2.15, 4.68, 18.24], [1.35, 6.06, 18.24], [0.8, 2.34, 18.24], [3.77, 2.18, 18.24], [2.97, 3.91, 18.24], [5.68, 2.01, 18.24], [2.68, 0.62, 18.24], [5.92, 1.86, 20.94], [2.42, 0.48, 20.94], [2.98, 4.2, 20.94], [0.0, 4.36, 20.94], [0.8, 2.62, 20.94], [-1.9, 4.53, 20.94], [1.1, 5.92, 20.94], [-2.15, 4.68, 23.64], [1.35, 6.06, 23.64], [0.8, 2.34, 23.64], [3.77, 2.18, 23.64], [2.97, 3.91, 23.64], [5.68, 2.01, 23.64], [2.68, 0.62, 23.64], [5.91, 1.87, 26.31], [2.44, 0.49, 26.32], [2.97, 4.18, 26.32], [-0.0, 4.36, 26.37], [0.8, 2.62, 26.38], [-1.9, 4.55, 26.37], [1.11, 5.91, 26.37], [-2.2, 4.72, 28.98], [1.4, 6.08, 28.98], [0.76, 2.28, 29.0], [3.78, 2.19, 29.23], [2.91, 3.89, 29.01], [5.7, 2.09, 28.96], [2.75, 0.58, 29.01], [1.28, 4.41, 43.01], [3.74, 4.41, 42.83], [-0.36, 4.41, 40.92], [4.81, 4.42, 40.3], [1.13, 4.41, 38.66], [3.48, 4.4, 37.94], [-0.29, 4.4, 36.41], [4.93, 4.43, 35.68], [1.04, 4.39, 34.07], [3.42, 4.41, 33.48], [2.4, 0.24, 31.0], [3.69, 6.53, 31.63], [5.05, 2.23, 43.01], [-0.03, 2.23, 42.83], [3.41, 2.23, 40.92], [1.04, 2.24, 40.3], [4.9, 2.23, 38.66], [-0.29, 2.22, 37.94], [3.48, 2.22, 36.41], [1.15, 2.23, 35.63], [4.93, 2.22, 34.25], [-0.33, 2.21, 33.34], [2.49, 4.17, 31.0], [-0.06, 4.37, 31.6], [1.28, 0.05, 43.01], [3.74, 0.06, 42.83], [7.18, 0.06, 40.92], [4.81, 0.06, 40.3], [1.13, 0.06, 38.66], [3.48, 0.04, 37.94], [7.26, 0.05, 36.41], [4.93, 0.02, 35.67], [1.03, 0.05, 34.08], [-0.37, 6.52, 33.46], [5.94, 2.1, 30.99], [3.69, 2.19, 32.05]], "largest_force_eV_per_A": 0.013}, "notes_on_the_results": {"warnings": ["The Fermi level has reached r²SCAN's own conduction band, whose carriers hold it back, so the barriers are less sure. The edges are read just behind the relaxed atoms.", "A negative barrier's size isn't reliable, since the edges were corrected after the charge had settled, and the k-mesh misses the band's extremum. It means that there is little or no barrier, and that the other is about the gap.", "The joined cell has rearranged, moving an atom of Ga in Ga by 2.7 Å, and another search could end elsewhere."]}, "run_times": ["structure search with the learned potential PET-MAD and D3 (99 atoms): 147 s on 16 vCPUs (AMD EPYC).", "r²SCAN+rVV10 potentials and edges of a bulk crystal in our DFT code (14 atoms): 10 s on 16 vCPUs (AMD EPYC).", "HSE06 band edges of a bulk crystal in our DFT code (14 atoms): 19 s on 16 vCPUs (AMD EPYC).", "r²SCAN+rVV10 relaxation of a slab in our DFT code, 3 runs (36 to 99 atoms): 39 to 375 s each on 16 vCPUs (AMD EPYC).", "r²SCAN+rVV10 single point of a slab in our DFT code (99 atoms): 364 s on 60 vCPUs (Intel Xeon).", "r²SCAN+rVV10 single point of a slab in our DFT code, 2 runs (36 to 63 atoms): 59 to 118 s each on 16 vCPUs (AMD EPYC, Intel Xeon)."]}